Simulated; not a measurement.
{"reaction": "TaH2F3 + BH3 → TaH3F2 + BH2F", "what": "Exchange of ligands in the gas: F on Ta changes places with H on the B of BH3.", "about": "One reaction of two uncharged molecules in the gas. The first is a precursor for atomic layer or chemical vapour deposition, a fragment of one or the product of its earlier exchanges, and the other a co-reactant, etchant, by-product or radical that it may meet. Such reactions run where doses overlap, and are only analogues of those on a surface. The reaction was listed by rule, so the same pair may react faster in another way, and its molecules may never have been made. Each is taken as a monomer, though some, such as BH3 and many of Al's, dimerise. Formulas show which atoms are joined, and no multiple bonds.", "method": {"program": "PySCF 2.15.1, in Gaussian basis sets with density fitting. Elements beyond Kr have scalar-relativistic core potentials, and lighter ones no relativity.", "search": "The learned potential OrbMol-v2 searched each molecule's shapes, conformers and spins. It sought the path from random guesses with the bonds half made, and by drawing the free molecules together, and followed each saddle down on both sides. Isomers of one complex are taken to interconvert freely.", "structures": "The lowest few forms of each molecule and the lowest path's saddles were relaxed in ωB97X-D3(BJ), in def2-TZVP with def2-SVP on C and H. So were that path's intermediates, and the reactants' complex and the deepest one where the potential binds them by over 34 kJ/mol, in one whole spin. That functional also gave the harmonic vibrations (by finite differences), the dipoles, the Mayer bond orders and the Hirshfeld charges, whose free atoms are spherical, spin-restricted Hartree–Fock ones.", "energies": "Single points on those structures in def2-TZVPD, with no counterpoise correction. ωB97M-V is the main method, and each molecule has the spin that is lowest in it. Open shells are unrestricted, and so is a singlet saddle, pair's complex or molecule with a partly filled d shell, where ωB97X-D3(BJ) finds that lower. Those states were tested for stability only in that functional, from which the others start. The d⁰ molecules of Cr, Ru and Os were tested too, unless a doubt says otherwise, but are taken as open shells only where all four functionals prefer that by 8 kJ/mol or more, since exact exchange favours it. Other singlet molecules are restricted and untested. r²SCAN has no exact exchange, and usually puts barriers too low. Spin–orbit coupling is left out, but for the levels of free O, OH and halogen atoms, which are from separate first-order PBE0 runs in our DFT code.", "CCSD(T)": "On restricted Hartree–Fock orbitals with a frozen core, in def2-TZVPP, plus MP2's change on going to def2-QZVPP. It isn't extrapolated to a complete basis. Transition metals' outer s and p shells, and the d shells of Ga to Br and In to I, are correlated in these valence bases with no counterpoise correction, which overbinds their saddles and complexes (by up to 26 kJ/mol, or 39%, in a few tests in MP2).", "thermal_terms": "Ideal gases at 1 bar, of rigid rotors with unscaled harmonic vibrations, each in one conformer. The entropy of modes under about 100 cm⁻¹ is damped by Grimme's formula. All the methods share these terms.", "rates": "Transition-state theory from the free reactants over each saddle, with Eckart's tunnelling. That is in series with their meeting, as hard spheres 5 Å across, and with the products' parting, by detailed balance with such a meeting (or for a single product, with its falling apart at kT/h). They're forward rates, in the limit of high pressure, with any complex in a steady state. An error of 10 kJ/mol changes one eightfold at 300 °C. The shared entropies' error can be tenfold too, and isn't in the spread."}, "known_errors": ["Against measurements on small molecules, ωB97M-V missed three of our five marks. Its reaction enthalpies are off by 7 kJ/mol on average (8%) in 27 cases with no transition metal, which passed, and by 20 (24%) in 14 with one, which missed. Its 16 rates of abstraction are off threefold on average, which passed. Its 12 other rates are off twentyfold, and their changes between like cases by 106%, which missed. The worst are its only two of transition metals: Ti(NMe2)4 with NH3 is ten million times too slow, for no known reason, and Fe(CO)4 with H2, which changes spin, 20,000 times too fast. Its 20 activation energies are off by 7 kJ/mol (42%), which missed. In that order CCSD(T), which lacks that Ti case, is off by 6%, 16%, elevenfold, eightfold and 21%. Four more cases have no calculated rate. Nearly all the rates are of silanes and germanes, and none is of Mo, W, Ru, Rh or Ir, nor of an exchange between centres, a silylation, an addition to an oxo or a transfer of O.", "In 47 random cases with a rate, most of them small, a separate search from other random starts gave one over ten times higher in 1 (2%), by 300,000 times, and over ten times lower in 2.", "DFT refines only the potential's lowest saddle for a stage, unless that fails. "], "molecules": {"TaH2F3": {"spin": "singlet", "reacting_bonds": ["Ta–F 1.87 Å, order 1.06"], "charges_e": ["Ta +0.84"], "dipole_D": 0.05, "symmetry_number": 2}, "BH3": {"spin": "singlet", "reacting_bonds": ["B–H 1.20 Å, order 0.98"], "charges_e": ["B +0.18"], "dipole_D": 0.0, "symmetry_number": 6}, "TaH3F2": {"spin": "singlet", "reacting_bonds": ["Ta–H 1.73 Å, order 0.96"], "charges_e": ["Ta +0.73"], "dipole_D": 1.31, "symmetry_number": 2}, "BH2F": {"spin": "singlet", "reacting_bonds": ["B–F 1.32 Å, order 1.21"], "charges_e": ["B +0.26"], "dipole_D": 0.79, "symmetry_number": 2}}, "reaction_enthalpy_at_298_K_kJ_mol": {"ωB97M-V": 18.1, "PW6B95-D3(BJ)": 16.8, "PBE0-D3(BJ)": 14.5, "r²SCAN-D4": 29.8, "CCSD(T)": 16.3, "range": "15.3 kJ/mol, 80% of their mean size", "signs": "agree"}, "of_which_zero_point_kJ_mol": 1.5, "reaction_entropy_at_298_K_J_mol_K": 15.3, "ωB97M-V_reaction_free_energy_at_1_bar_kJ_mol": {"100 °C": 12.4, "200 °C": 10.9, "300 °C": 9.5, "400 °C": 8.1}, "paths": [{"whole_spin": "singlet", "tries": 64, "path": "The lowest found. A lower one may exist.", "stages": [{"no_barrier": "On the potential the free reactants can fall together into an intermediate with both the old and the new bonds with no barrier. ωB97X-D3(BJ) single points at 20 places on that approach, from +21 to -85 kJ/mol over those molecules in their lowest spins, show none over 4 kJ/mol, though one between two of them wouldn't show, and that functional and basis tend to bind more than ωB97M-V does."}, {"no_barrier": "On the potential the free products can fall together into an intermediate with both the old and the new bonds with no barrier. ωB97X-D3(BJ) single points at 22 places on that approach, from +1 to -104 kJ/mol over those molecules in their lowest spins, show none over 4 kJ/mol, though one between two of them wouldn't show, and that functional and basis tend to bind more than ωB97M-V does."}], "lowest_complexes_found": [{"what": "the reactants' complex", "enthalpy_over_the_free_reactants_at_298_K_kJ_mol": {"ωB97M-V": -176.2, "PW6B95-D3(BJ)": -192.6, "PBE0-D3(BJ)": -197.4, "r²SCAN-D4": -196.3, "range": "21.2 kJ/mol, 11% of their mean size", "signs": "agree"}, "entropy_at_298_K_J_mol_K": -158.4, "parting": ["Ta–F 1.87 Å, order 1.06", "B–H 1.26 Å, order 0.64"], "forming": ["Ta–H 2.06 Å, order 0.32", "B–F 3.06 Å, order 0.00"], "other_bonds_between_the_two": ["Ta–B 2.24 Å, order 0.61", "Ta–H 2.05 Å, order 0.31", "H–B 1.25 Å, order 0.64"], "charge_on_the_first_reactants_atoms_e": 0.08}, {"what": "an intermediate with both the old and the new bonds", "enthalpy_over_the_free_reactants_at_298_K_kJ_mol": {"ωB97M-V": -74.1, "PW6B95-D3(BJ)": -90.6, "PBE0-D3(BJ)": -90.2, "r²SCAN-D4": -85.7, "range": "16.5 kJ/mol, 19% of their mean size", "signs": "agree"}, "entropy_at_298_K_J_mol_K": -154.0, "parting": ["Ta–F 2.24 Å, order 0.31", "B–H 1.29 Å, order 0.61"], "forming": ["Ta–H 2.01 Å, order 0.35", "B–F 1.45 Å, order 0.80"], "other_bonds_between_the_two": ["Ta–B 2.30 Å, order 0.38", "Ta–H 2.04 Å, order 0.32"], "charge_on_the_first_reactants_atoms_e": 0.01}]}], "rates": {"no_saddle": "The methods enter only by the reaction's free energy, so their agreement says nothing of the rate's error.", "°C": [100, 200, 300, 400], "log10_rate_constant_cm3_per_molecule_and_s": {"ωB97M-V": [-11.1, -10.5, -10.2, -9.9], "PW6B95-D3(BJ)": [-10.9, -10.4, -10.1, -9.9], "PBE0-D3(BJ)": [-10.6, -10.2, -9.9, -9.7], "r²SCAN-D4": [-12.7, -11.8, -11.2, -10.8], "CCSD(T)": [-10.9, -10.4, -10.0, -9.8], "range": [2.1, 1.6, 1.3, 1.1]}, "ωB97M-V_log10_chance_per_collision": [-1.9, -1.4, -1.1, -0.9], "ωB97M-V_limited_at_300_°C_by": "the products' parting, so this is only a ceiling, and the need to line up can make the real rate far lower"}, "doubts": ["Some of these results are doubtful; see the notes after them."], "notes_on_the_results": {"doubts": ["At 100 °C and 1 bar a complex's free energy in ωB97M-V is 117 kJ/mol under both the free reactants' and the products'. So once collisions have cooled it the pair can be held there, and the products may come far more slowly than this rate, which counts only free reactants."]}, "run_times": ["search over shapes, conformers and spins, with the learned potential OrbMol-v2, 4 runs (4 to 6 atoms): 12 to 28 s each on 4 vCPUs (AMD EPYC).", "ωB97X-D3(BJ) relaxations and vibrations, and single points in four functionals, in PySCF, 3 runs (6 atoms): 88 to 149 s each on 8 vCPUs (AMD EPYC, Intel Xeon).", "search for forms with the ligands in other places, with the learned potential OrbMol-v2, 2 runs (6 atoms): 28 to 34 s each on 4 vCPUs (AMD EPYC).", "ωB97X-D3(BJ) relaxations and vibrations, and single points in four functionals, in PySCF, 3 runs (4 to 6 atoms): 14 to 95 s each on 4 vCPUs (AMD EPYC, Intel Xeon).", "search for a reaction's path, with the learned potential OrbMol-v2 (10 atoms): 312 s on 16 vCPUs (AMD EPYC).", "ωB97X-D3(BJ) single points along a path, in PySCF, 2 runs (10 atoms): 80 to 270 s each on 8 vCPUs (AMD EPYC).", "ωB97X-D3(BJ) relaxation of a complex, its vibrations, and single points in four functionals, in PySCF, 2 runs (10 atoms): 313 to 317 s each on 8 vCPUs (AMD EPYC).", "CCSD(T) in a triple-zeta basis, and MP2 in that and a quadruple-zeta one, in PySCF (6 atoms): 214 s on 8 vCPUs (Intel Xeon).", "CCSD(T) in a triple-zeta basis, and MP2 in that and a quadruple-zeta one, in PySCF, 3 runs (4 to 6 atoms): 5 to 155 s each on 4 vCPUs (AMD EPYC)."]}